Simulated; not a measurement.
{"series": "Core-level shifts of the host's atoms around a guest on a site of B next to C on a site of B in bulk hexagonal BN", "what_changes": "the guest and the charge, and with them at times the shape or the kind of site", "about": "These values are gathered from the members' own records, and the series may have further members that aren't given here. A pair of members is compared in the methods that have both. The methods disagree on it if two put it in opposite orders, each by more than any stated margin, and it's otherwise too close to tell if one is within that margin. Signs are counted likewise. A percentage is null where the mean size is within the margin. Agreement between methods doesn't show that they're right.", "quantities": [{"quantity": "the N 1s shift of any N that is bonded to H, or else of the defect's own N, or else of the one whose bonds it changes most, or if our count of bonds finds none, of the one within 5.5 Å that has the largest initial-state shift, against its own site in the perfect crystal (or, if it's on none, the mean of the sites), in eV", "methods_and_checks": ["Each is a ΔSCF shift in VASP, with a whole core hole, on r²SCAN's structure in a cell of 168 sites, and is positive for a higher binding energy. A small v is a vacancy. This method missed its lab check: r²SCAN's shifts of hosts' atoms were a mean 56% off those measured for the same bonds at surfaces, at interfaces and in films, mostly too large at charged defects and too small at neutral ones, and its shifts of guests were 89% off. That of Si–H in silicon had the wrong sign, and no metal's line was checked."], "members": [{"member": "Al_B–C_B(+1)", "note": "The N is on or near a site of its own, 1.3 Å from the nearest part of the defect, and has 1 C at 1.33 Å, 1 B at 1.46 Å and 1 Al at 1.80 Å.", "r²SCAN": 1.39, "HSE06": 1.41, "PBEsol": 1.32}, {"member": "Al_B–C_B(-1)", "note": "The N is on or near a site of its own, 1.3 Å from the nearest part of the defect, and has 1 C at 1.31 Å, 1 B at 1.46 Å and 1 Al at 1.87 Å. Another N's initial-state shift in r²SCAN is the other way, +0.84 eV against this one's -0.52.", "r²SCAN": -0.74, "HSE06": -0.7, "PBEsol": -0.76}, {"member": "Be_B–C_B(0)", "note": "The N is on or near a site of its own, 1.3 Å from the nearest part of the defect, and has 1 C at 1.33 Å, 1 B at 1.46 Å and 1 Be at 1.59 Å. Another N's initial-state shift in r²SCAN is the other way, -1.64 eV against this one's +0.48.", "r²SCAN": 0.4, "HSE06": 0.41, "PBEsol": 0.35}], "agreement": {"margin": 0.1, "all methods": {"on_each_member's_sign": {"agree": 3, "disagree": 0}, "on_each_pair's_order": {"agree": 3, "disagree": 0}}, "HSE06 against r²SCAN": {"on_each_member's_sign": {"agree": 3, "disagree": 0}, "on_each_pair's_order": {"agree": 3, "disagree": 0}, "mean_difference": 0.0233, "mean_absolute_difference_as_percent_of_the_mean_size": 2.8, "mean_absolute_difference_in_changes_between_members_as_percent_of_their_mean_size": 1.4}, "PBEsol against r²SCAN": {"on_each_member's_sign": {"agree": 3, "disagree": 0}, "on_each_pair's_order": {"agree": 3, "disagree": 0}, "mean_difference": -0.0467, "mean_absolute_difference_as_percent_of_the_mean_size": 5.5, "mean_absolute_difference_in_changes_between_members_as_percent_of_their_mean_size": 2.3}}}]}